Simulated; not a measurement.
{"formula": "BaAsF5", "space_group": "P-1", "property": "dielectric response", "method": {"name": "r²SCAN perturbation theory, at 0 K", "program": "dft", "known_error": "In our tests against measurements, in r²SCAN, electronic permittivities of main-group and closed-shell compounds were typically 4% too high (65 crystals), and static ones under 20 were 4% off (85, mostly measured at room temperature)."}, "notes": ["The indices and the reflectance, at normal incidence, hold well below the gap and above the vibrations, and the polarisability is by Clausius and Mossotti's relation. A single permittivity is a mean over directions, and the single index and the reflectance follow from the mean electronic permittivity. The principal indices are listed lowest first, and the birefringence is their spread.", "Tensors have x along a and y in the plane of a and b, and a Born tensor is that of the atom at its site's listed position, with a row for each direction of the field. An element's sites are numbered in the structure's order.", "The listed frequencies are harmonic, at Γ and transverse, with each degenerate set given once. Stability away from Γ wasn't calculated.", "The remaining notes are on the crystal's structure and ground state.", "The gap of a halide in r²SCAN is typically 25 to 35% too narrow, by our tests."], "structure": {"cell": {"a": 4.587, "b": 6.044, "c": 8.267, "alpha": 91.64, "beta": 103.64, "gamma": 90.13}, "sites": [["Ba", "2i", 0.1918, 0.2631, 0.3563], ["As", "2i", 0.323, 0.2186, 0.8441], ["F", "2i", 0.0596, 0.7401, 0.2565], ["F", "2i", 0.221, 0.956, 0.912], ["F", "2i", 0.2481, 0.3443, 0.0348], ["F", "2i", 0.3043, 0.5229, 0.6239], ["F", "2i", 0.3115, 0.0141, 0.6251]], "relaxed_in": "r²SCAN", "starting_structure": "a guess, made by putting other elements into another crystal's structure, and relaxing or resizing it with learned potentials"}, "values": {"static_permittivity": 10.9, "electronic_permittivity": 2.47, "ionic_permittivity": 8.42, "refractive_index": 1.57, "principal_refractive_indices": [1.53, 1.571, 1.613], "birefringence": 0.082, "reflectance_below_the_gap": 0.049, "electronic_polarisability_Å3_per_formula_unit": 8.74, "static_permittivity_tensor": [[7.97, -1.89, -1.27], [-1.89, 12.7, 0.5], [-1.27, 0.5, 12.0]], "electronic_permittivity_tensor": [[2.35, -0.03, -0.03], [-0.03, 2.47, 0.02], [-0.03, 0.02, 2.59]], "born_charges_e": [{"site": "Ba", "mean": 2.7, "tensor": [[2.77, 0.04, -0.01], [0.05, 2.6, 0.14], [-0.04, 0.03, 2.73]]}, {"site": "As", "mean": 3.27, "tensor": [[2.62, -0.13, -0.27], [-0.1, 3.18, 0.2], [-0.37, 0.27, 4.0]]}, {"site": "F1", "mean": -1.01, "tensor": [[-1.49, 0.1, -0.35], [0.27, -0.73, 0.15], [-0.51, 0.09, -0.82]]}, {"site": "F2", "mean": -1.07, "tensor": [[-0.71, -0.19, -0.12], [-0.49, -1.57, 0.32], [0.03, 0.41, -0.92]]}, {"site": "F3", "mean": -1.15, "tensor": [[-0.79, 0.08, 0.48], [0.25, -0.76, -0.58], [0.75, -0.42, -1.89]]}, {"site": "F4", "mean": -1.38, "tensor": [[-1.4, -0.06, 0.06], [-0.07, -1.43, 0.11], [0.03, 0.03, -1.33]]}, {"site": "F5", "mean": -1.36, "tensor": [[-1.0, 0.15, 0.21], [0.09, -1.29, -0.35], [0.12, -0.41, -1.78]]}], "infrared_active_frequencies_cm-1": [47, 85, 93, 103, 126, 132, 162, 196, 202, 214, 240, 260, 302, 328, 337, 490, 538, 606], "permittivity_that_each_adds": [1.52, 1.27, 0.09, 0.99, 0.45, 0.35, 0.45, 0.18, 1.61, 0.58, 0.38, 0.06, 0.07, 0.01, 0.01, 0.17, 0.14, 0.08], "other_optical_frequencies_cm-1": [67, 70, 80, 97, 104, 113, 125, 141, 171, 179, 213, 220, 251, 271, 282, 313, 336, 346, 484, 553, 592], "highest_polar_longitudinal_frequency_cm-1": 642}, "ground_state": {"method": "r²SCAN", "program": "dft", "energy_above_hull_meV_per_atom": 0, "magnetic_order": "none"}, "notes_on_the_results": {"notes": ["Of the 8.42 that the ions add to the mean permittivity, 1.61 comes from the vibration at 202 cm⁻¹ (kinetic energy 75% F and 23% As), 1.52 from that at 47 cm⁻¹ (58% F, 31% Ba and 12% As) and 1.27 from that at 85 cm⁻¹ (64% F and 27% Ba). The polar vibrations' mean frequency, weighted by what each adds and taken over inverse squares, is 88 cm⁻¹.", "The lowest optical vibration's kinetic energy is 58% F, 31% Ba and 12% As, and the highest one's 81% F and 19% As.", "The structure's symmetry forbids piezoelectricity."]}, "run_times": {"this_property": ["r²SCAN DFPT Γ-point phonons, permittivity and Born charges with their ground state (14 atoms, 40 k-points, further k-points of its own for the field's response): 37 s on 16 vCPUs (Intel Xeon)."]}}